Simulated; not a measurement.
{"material": "P-4m2 AlInAs₂(112) [zincblende (110)] on Fd-3m MgAl₂O₄(110)", "family": "junctions of semiconductors and insulators", "design": {"substrate": "MgAl2O4", "film": "AlInAs2", "fit": 1}, "method": "One abrupt interface between two stoichiometric slabs in vacuum, at 0 K, with the film strained to the substrate. Indices are on the axes of each space group's standard setting. Each crystal was relaxed beforehand in r²SCAN+rVV10 in VASP. The learned potential PET-MAD ranked its faces and endings, and with D3 chose the arrangement, and but for magnetic metals and some other magnets set the film's thinning and inner displacements and each slab's far face, which DFT holds as they are. r²SCAN+rVV10 in our DFT code (PAW, 480 eV, dipole correction) relaxed up to 6 Å on each side of the interface, and the same atoms of each slab alone, for up to three pairs of endings. The values are those of the pair with the highest work of separation less the cost of its two cuts, which is the potential's less what the bare slabs gain in DFT. Band edges are those of the unstrained bulk crystals in HSE06, plus any spin–orbit shift from r²SCAN in VASP, lined up by the atoms' potentials in each slab's middle, and followed to the interface along any field there.", "check_against_measurements": {"summary": "The valence offsets were compared with published measurements on 103 pairs, whatever face was measured, and the conduction offsets on 40, many of them derived from measured gaps. They were 0.91 and 0.93 eV off (root mean square). Half of the valence offsets were within 0.38 eV, but 19 missed by over 1 eV, and the worst by 3.9 eV. Sorted afterwards, those with a face that is said to be made neutral by a partly filled plane, or with a warning of a field, did no better than predicting no change, and those with a gap of over 6 eV were about 1.2 eV off. The work and the dipole are unchecked. About a fifth of the library was added after this comparison: most of its magnets, ordered alloys and semimetals, every crystal of over 24 atoms, and those with Pr, Nd or a noble gas.", "properties": {"valence offset": {"bar": "missed, with a mean error in a change of 0.92 eV, against a bar of 0.35 and 1.76 for predicting no change", "least_change_taken_as_resolved": "0.95 eV"}, "conduction offset": {"bar": "missed, with a mean error in a change of 0.70 eV, against a bar of 0.35 and 1.42 for predicting no change", "least_change_taken_as_resolved": "0.95 eV"}}}, "known_limit": "Our DFT code often warns that a k-mesh, which is shifted off Γ, lacks the crystal's symmetry. For 107 bulk crystals with that warning, the HSE06 gaps were within 0.1 eV of VASP's. Its effect on the slabs is untested.", "warnings": ["AlInAs₂ is a small ordered cell, which stands for a crystal whose mixed atoms are usually disordered. Its gap and band edges may differ from a random one's by a few tenths of an eV.", "Nothing tests how far the two crystals would react in time, or whether this interface could be grown. Other faces, endings or oxygen contents can give very different values."], "caution": "Some of these results are doubtful; see the notes after them.", "substrate": {"formula": "MgAl2O4", "space_group": "Fd-3m", "lattice_lengths_A": [8.062, 8.062, 8.062], "face": "(110)", "cells_in_the_ending": 1, "outer_planes_before_relaxing": "AlO, O at 0.3 Å, Mg₂Al₂O₄ at 1.6 Å, Al₂O₂ at 2.9 Å (the cut goes through a plane of Al₂O₂, and leaves it partly filled, with AlO)", "on_the_relaxed_bare_face": "each element's outermost atom lies at a depth of 0.0 Å for O, 0.3 Å for Al and 1.2 Å for Mg", "hse06_gap_eV": 7.27, "r2scan_rvv10_gap_without_spin_orbit_coupling_eV": 6.22, "spin_orbit_coupling_included": false, "bare_ionisation_energy_eV": 8.0, "bare_electron_affinity_eV": 0.73}, "film": {"formula": "AlInAs2", "space_group": "P-4m2", "lattice_lengths_A": [4.14, 4.14, 5.898], "face": "(112)", "cells_in_the_ending": 1, "outer_planes_before_relaxing": "AlInAs₂, AlInAs₂ at 2.2 Å", "on_the_relaxed_bare_face": "each element's outermost atom lies at a depth of 0.0 Å for As, 0.8 Å for In and 0.9 Å for Al", "note": "The lattice lengths are the unstrained crystal's, and the bare levels the strained film's.", "hse06_gap_eV": 1.4, "r2scan_rvv10_gap_without_spin_orbit_coupling_eV": 1.22, "spin_orbit_coupling_included": true, "bare_ionisation_energy_eV": 5.25, "bare_electron_affinity_eV": 3.85}, "fit": "1 cell of AlInAs₂(112) on 1 of MgAl₂O₄(110), with [1-10] along [1-10], in 46.0 Å² and 142 atoms; the film is strained by −2.6% and −3.0% in the plane and +2.1% along its normal", "values": {"valence_offset_eV": 3.86, "conduction_offset_eV": -2.01, "work_of_separation_J_per_m2": 1.39, "shortest_distance_across_A": 1.8, "interface_dipole_eV": 1.11, "alignment": "straddling (type I), with the lower conduction edge in AlInAs₂ and the higher valence edge in AlInAs₂"}, "standard_errors": {}, "definitions": {"valence_offset_eV": "The film's valence edge less the substrate's.", "conduction_offset_eV": "The film's conduction edge less the substrate's.", "work_of_separation_J_per_m2": "The energy to part the interface into two relaxed slabs, with the film still strained.", "shortest_distance_across_A": "The shortest distance between an atom of the substrate and one of the film.", "interface_dipole_eV": "How far joining raises the film's levels against the substrate's, from where a common vacuum level puts them."}, "search": ["the learned potential PET-MAD, with D3's dispersion, relaxed 32 placings, and has a work of separation of 1.36 J/m² for this one", "MgAl₂O₄ ends, before relaxing and in one cell of its face, in AlO, O at 0.3 Å, Mg₂Al₂O₄ at 1.6 Å, Al₂O₂ at 2.9 Å (the cut goes through a plane of Al₂O₂, and leaves it partly filled, with AlO)", "AlInAs₂ ends, before relaxing and in one cell of its face, in AlInAs₂, AlInAs₂ at 2.2 Å", "AlInAs₂'s indices are on its ordered cell's axes, and its (112) is the (110) face of its parent zincblende"], "other_endings": [], "bonding": "shortest distance across 1.80 Å (Al–O, the film's atom first); contacts within 1.17 times their covalent radii and 0.7 Å of both atoms' shortest: Al–O 2.2 per nm² at 1.80 Å, In–O 2.2 per nm² at 2.32 Å, As–Al 2.2 per nm² at 2.80 Å, As–Mg 2.2 per nm² at 2.93 Å", "structure": {"cell_A": [[5.7, 0.0, 0.0], [0.0, 8.062, 0.0], [0.0, 0.0, 57.6]], "symbols": "O Al O Mg Mg Al Al O O O O O O Al Al O O Mg Mg Al Al O O O O O O Al Al O O Mg Mg Al Al O O O O O O Al Al O O Mg Mg Al Al O O O O O O Al Al O O Mg Mg Al Al O O O O O O Al Al O O Mg Mg Al Al O O O O O O Al Al O O Mg Mg Al Al O O O O O Al O As In Al As As In Al As As In Al As As In Al As As In Al As As In Al As As In Al As As In Al As As In Al As As In Al As As In Al As", "substrate_atoms": 98, "positions_from_the_learned_potential_A": [[3.7, 4.55, 7.29], [3.01, 3.0, 7.62], [2.93, 1.2, 7.49], [2.95, 5.98, 8.48], [5.48, 4.13, 8.54], [1.57, 0.89, 8.76], [4.17, 0.88, 8.91], [4.21, 2.74, 8.95], [4.38, 7.2, 8.8], [1.48, 2.97, 8.55], [1.4, 7.17, 8.69], [2.78, 1.15, 10.11], [0.07, 0.91, 9.83], [0.06, 6.99, 9.98], [2.87, 3.04, 10.25], [2.86, 4.9, 10.23], [0.0, 5.12, 10.21], [0.01, 1.99, 11.49], [2.85, 7.97, 11.59], [4.29, 5.06, 11.53], [1.42, 5.05, 11.51], [1.26, 6.92, 11.52], [1.56, 3.14, 11.55], [4.46, 6.94, 11.54], [4.14, 3.13, 11.6], [5.7, 5.15, 12.8], [2.85, 4.93, 12.8], [2.85, 3.02, 12.95], [5.7, 7.05, 12.95], [0.0, 0.9, 13.11], [2.85, 1.12, 13.11], [2.85, 6.05, 14.38], [5.7, 4.03, 14.38], [1.43, 1.01, 14.38], [4.28, 1.01, 14.38], [4.12, 2.91, 14.38], [4.43, 7.16, 14.38], [1.58, 2.91, 14.38], [1.27, 7.16, 14.38], [2.85, 1.12, 15.65], [5.7, 0.9, 15.65], [0.0, 7.05, 15.8], [2.85, 3.02, 15.8], [2.85, 4.93, 15.96], [5.7, 5.15, 15.96], [5.7, 2.02, 17.23], [2.85, 0.0, 17.23], [4.28, 5.04, 17.23], [1.43, 5.04, 17.23], [1.27, 6.95, 17.23], [1.58, 3.13, 17.23], [4.43, 6.95, 17.23], [4.12, 3.13, 17.23], [0.0, 5.15, 18.5], [2.85, 4.93, 18.5], [2.85, 3.02, 18.65], [0.0, 7.05, 18.65], [5.7, 0.9, 18.81], [2.85, 1.12, 18.81], [2.85, 6.05, 20.08], [0.0, 4.03, 20.08], [1.43, 1.01, 20.08], [4.28, 1.01, 20.08], [4.12, 2.91, 20.08], [4.43, 7.16, 20.08], [1.58, 2.91, 20.08], [1.27, 7.16, 20.08], [2.85, 1.12, 21.35], [0.0, 0.9, 21.35], [0.0, 7.05, 21.5], [2.85, 3.02, 21.5], [2.85, 4.93, 21.66], [0.0, 5.15, 21.66], [5.7, 2.02, 22.92], [2.85, 7.97, 22.86], [4.28, 5.05, 22.93], [1.42, 5.05, 22.94], [1.25, 6.93, 22.93], [1.57, 3.15, 22.89], [4.45, 6.93, 22.93], [4.13, 3.15, 22.91], [5.69, 5.11, 24.28], [2.85, 4.93, 24.22], [2.85, 3.06, 24.25], [5.69, 6.99, 24.45], [5.68, 0.97, 24.59], [2.85, 1.17, 24.34], [2.85, 6.06, 25.88], [5.66, 3.99, 25.92], [1.52, 0.93, 25.54], [4.15, 0.92, 25.6], [4.1, 2.85, 25.75], [4.34, 7.23, 25.66], [1.53, 2.86, 25.64], [1.36, 7.24, 25.63], [2.81, 1.12, 26.97], [2.74, 2.98, 26.97], [2.85, 4.71, 27.37], [0.46, 2.58, 50.31], [1.63, 4.72, 49.5], [1.57, 0.63, 49.48], [0.25, 6.79, 50.11], [3.4, 0.58, 47.9], [4.93, 2.67, 47.96], [4.88, 6.72, 47.9], [3.44, 4.77, 47.67], [0.55, 6.64, 45.82], [2.04, 0.69, 45.67], [2.0, 4.7, 45.67], [0.52, 2.77, 45.64], [3.42, 4.63, 43.68], [4.91, 6.73, 43.58], [4.88, 2.71, 43.59], [3.42, 0.78, 43.49], [0.57, 2.63, 41.56], [2.06, 4.73, 41.46], [2.03, 0.7, 41.46], [0.57, 6.84, 41.37], [3.42, 0.63, 39.44], [4.91, 2.73, 39.34], [4.88, 6.77, 39.34], [3.42, 4.84, 39.25], [0.57, 6.69, 37.31], [2.06, 0.73, 37.22], [2.03, 4.77, 37.22], [0.57, 2.84, 37.12], [3.42, 4.69, 35.19], [4.91, 6.79, 35.1], [4.88, 2.76, 35.1], [3.42, 0.84, 35.0], [0.56, 2.68, 33.08], [2.04, 4.8, 32.99], [2.04, 0.76, 32.97], [0.56, 6.91, 32.88], [3.44, 0.69, 30.95], [4.91, 2.82, 30.84], [4.92, 6.8, 30.82], [3.41, 4.91, 30.82], [0.23, 6.65, 28.62], [1.75, 0.61, 28.97], [1.91, 4.95, 28.89], [0.5, 2.92, 28.57]], "relaxed_positions_A": [[3.7, 4.55, 7.29], [3.01, 3.0, 7.62], [2.93, 1.2, 7.49], [2.95, 5.98, 8.48], [5.48, 4.13, 8.54], [1.57, 0.89, 8.76], [4.17, 0.88, 8.91], [4.21, 2.74, 8.95], [4.38, 7.2, 8.8], [1.48, 2.97, 8.55], [1.4, 7.17, 8.69], [2.78, 1.15, 10.11], [0.07, 0.91, 9.83], [0.06, 6.99, 9.98], [2.87, 3.04, 10.25], [2.86, 4.9, 10.23], [0.0, 5.12, 10.21], [0.01, 1.99, 11.49], [2.85, 7.97, 11.59], [4.29, 5.06, 11.53], [1.42, 5.05, 11.51], [1.26, 6.92, 11.52], [1.56, 3.14, 11.55], [4.46, 6.94, 11.54], [4.14, 3.13, 11.6], [5.7, 5.15, 12.8], [2.85, 4.93, 12.8], [2.85, 3.02, 12.95], [5.7, 7.05, 12.95], [0.0, 0.9, 13.11], [2.85, 1.12, 13.11], [2.85, 6.05, 14.38], [5.7, 4.03, 14.38], [1.43, 1.01, 14.38], [4.28, 1.01, 14.38], [4.12, 2.91, 14.38], [4.43, 7.16, 14.38], [1.58, 2.91, 14.38], [1.27, 7.16, 14.38], [2.85, 1.12, 15.65], [5.7, 0.9, 15.65], [0.0, 7.05, 15.8], [2.85, 3.02, 15.8], [2.85, 4.93, 15.96], [5.7, 5.15, 15.96], [5.7, 2.02, 17.23], [2.85, 0.0, 17.23], [4.28, 5.04, 17.23], [1.43, 5.04, 17.23], [1.27, 6.95, 17.23], [1.58, 3.13, 17.23], [4.43, 6.95, 17.23], [4.12, 3.13, 17.23], [0.0, 5.15, 18.5], [2.85, 4.93, 18.5], [2.85, 3.02, 18.65], [0.0, 7.05, 18.65], [5.7, 0.9, 18.81], [2.85, 1.12, 18.81], [2.85, 6.05, 20.08], [0.0, 4.03, 20.08], [1.43, 1.01, 20.08], [4.28, 1.01, 20.08], [4.12, 2.91, 20.08], [4.43, 7.16, 20.08], [1.58, 2.91, 20.08], [1.27, 7.16, 20.08], [2.85, 1.12, 21.35], [0.0, 0.9, 21.35], [0.0, 7.05, 21.5], [2.85, 3.02, 21.5], [2.85, 4.93, 21.66], [0.0, 5.15, 21.66], [5.7, 2.02, 22.93], [2.85, 7.98, 22.87], [4.28, 5.05, 22.94], [1.42, 5.05, 22.94], [1.25, 6.93, 22.93], [1.57, 3.15, 22.9], [4.45, 6.93, 22.93], [4.13, 3.15, 22.91], [5.7, 5.11, 24.28], [2.85, 4.93, 24.23], [2.85, 3.06, 24.26], [5.69, 6.99, 24.46], [5.68, 0.97, 24.6], [2.86, 1.16, 24.35], [2.86, 6.05, 25.91], [5.67, 3.99, 25.92], [1.53, 0.93, 25.56], [4.16, 0.92, 25.62], [4.11, 2.86, 25.74], [4.34, 7.23, 25.67], [1.54, 2.87, 25.64], [1.37, 7.23, 25.64], [2.82, 1.13, 26.99], [2.76, 2.98, 26.98], [2.84, 4.69, 27.4], [0.44, 2.58, 50.35], [1.62, 4.71, 49.53], [1.55, 0.62, 49.51], [0.23, 6.79, 50.14], [3.38, 0.58, 47.93], [4.91, 2.66, 47.99], [4.86, 6.72, 47.93], [3.42, 4.77, 47.7], [0.53, 6.64, 45.86], [2.02, 0.68, 45.71], [1.99, 4.69, 45.71], [0.5, 2.77, 45.68], [3.4, 4.63, 43.71], [4.89, 6.73, 43.62], [4.87, 2.7, 43.62], [3.4, 0.77, 43.52], [0.55, 2.63, 41.59], [2.04, 4.73, 41.5], [2.02, 0.7, 41.5], [0.55, 6.83, 41.4], [3.4, 0.63, 39.47], [4.89, 2.73, 39.37], [4.87, 6.76, 39.38], [3.4, 4.83, 39.28], [0.55, 6.69, 37.35], [2.04, 0.73, 37.25], [2.02, 4.76, 37.25], [0.55, 2.83, 37.16], [3.4, 4.69, 35.23], [4.89, 6.79, 35.13], [4.87, 2.76, 35.13], [3.4, 0.83, 35.04], [0.54, 2.67, 33.09], [2.02, 4.78, 33.03], [2.03, 0.75, 33.0], [0.55, 6.89, 32.91], [3.41, 0.65, 30.96], [4.88, 2.79, 30.87], [4.91, 6.77, 30.84], [3.38, 4.88, 30.84], [0.21, 6.63, 28.61], [1.74, 0.58, 28.98], [1.89, 4.91, 28.91], [0.47, 2.88, 28.58]], "largest_force_eV_per_A": 0.061}, "notes_on_the_results": {"warnings": ["MgAl₂O₄'s bare levels, and so the dipole, are those of its partly filled plane, and may be far from a real surface's. So may the line-up, where the crystals hardly bond."]}, "run_times": ["structure search with the learned potential PET-MAD and D3 (142 atoms): 339 s on 16 vCPUs (Intel Xeon).", "r²SCAN+rVV10 potentials and edges of a bulk crystal in our DFT code, 2 runs (4 to 14 atoms): 4 s each on 16 vCPUs (AMD EPYC).", "HSE06 band edges of a bulk crystal in our DFT code, 2 runs (4 to 14 atoms): 7 to 11 s each on 16 vCPUs (AMD EPYC, Intel Xeon).", "r²SCAN+rVV10 relaxation of a slab in our DFT code, 3 runs (44 to 142 atoms): 35 to 389 s each on 16 vCPUs (AMD EPYC).", "r²SCAN+rVV10 single point of a slab in our DFT code, 3 runs (44 to 142 atoms): 33 to 144 s each on 16 vCPUs (AMD EPYC, Intel Xeon)."]}